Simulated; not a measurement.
{"formula": "AgOsCl6", "space_group": "P4_2/m", "property": "effective masses", "method": {"name": "r²SCAN without spin–orbit coupling or phonons, as the bare bands' conductivity masses, averaged over each edge's carriers at 300 K", "program": "The DFT code and BoltzTraP2 26.3.1"}, "notes": ["A carrier's mass is the harmonic mean over directions.", "The distance to the next band is the least at one k-point, among the states within 0.1 eV of the edge.", "The masses are averaged over magnetic domains.", "Spin–orbit coupling on its heavy atoms can change the masses markedly.", "The moments are held in their order, which a real crystal may have lost at 300 K. Another order, even of nearly the same energy, can halve or double a heavy mass.", "The remaining notes are on the crystal's structure and ground state.", "With spin–orbit coupling a gap in r²SCAN is usually too narrow, so it needn't be nearer the real one than the gap without.", "The magnetic orders were compared without spin–orbit coupling, which is strong on Os, and can change which is lowest.", "r²SCAN can choose the wrong magnetic order, or give one to a crystal that really has none."], "caution": "Some of these results are doubtful; see the notes after them.", "values": {"electron_mass_mₑ": 3.8, "electron_masses_by_direction_mₑ": {"in the ab plane": 5.2, "along c": 2.5}, "electron_density_of_states_mass_mₑ": 5.3, "effective_density_of_conduction_states_at_300_K_per_cm3": 3e+20, "distance_to_the_next_conduction_band_of_its_spin_eV": 0.0, "hole_mass_mₑ": 6.7, "hole_masses_by_direction_mₑ": {"in the ab plane": 7.7, "along c": 5.2}, "hole_density_of_states_mass_mₑ": 7.5, "effective_density_of_valence_states_at_300_K_per_cm3": 5.1e+20, "distance_to_the_next_valence_band_of_its_spin_eV": 0.0}, "structure": {"cell": {"a": 6.152, "c": 10.706}, "sites": [["Ag", "2e", 0, 0, 0.25], ["Os", "2c", 0, 0.5, 0], ["Cl", "4j", 0.2332, 0.2087, 0], ["Cl", "8k", 0.2087, 0.6656, 0.1533]], "relaxed_in": "r²SCAN", "starting_structure": "a guess, made by putting other elements into another crystal's structure, and relaxing or resizing it with learned potentials"}, "ground_state": {"method": "r²SCAN", "program": "dft", "energy_above_hull_meV_per_atom": 0, "magnetic_order": "antiferromagnetic"}, "notes_on_the_results": {"notes": ["The gap of these bands, 0.81 eV, is well under HSE06's, 1.67, so their edges may be other states than the real ones, or have other shapes.", "The magnetic cell is twice as large as the crystal's primitive cell. That folds the bands, so the next band can be the same one, brought from another wavevector.", "The remaining notes are on the crystal's structure and ground state.", "The ground state's band edges weren't searched for again with spin–orbit coupling, so its gap with that may be too wide.", "Without a U, the gap in r²SCAN of a compound with moments on an open d shell can be several times too narrow."], "on_the_method": {"known_error": "We have no test on magnets or on bands as narrow as its electrons' and holes', whose masses depend strongly on the functional, and whose real carriers often hop as small polarons."}}, "run_times": {"this_property": ["r²SCAN single point with band energies, 8 runs (32 atoms, 54 k-points, spin-polarised): from 61 s (bands at 28 k-points) to 6.5 min (bands at 160 k-points) on 16 vCPUs (Intel Xeon), summing to 30 min.", "BoltzTraP2, band interpolation and Boltzmann transport (32 atoms, 30 bands, 425 irreducible k-points): 5 s on 4 vCPUs (AMD EPYC).", "Together these used 8.1 vCPU-hours."]}}